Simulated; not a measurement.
{"property": "ideal shear strength", "host": "VC", "host_structure": "rock-salt", "load": "shear on (1 1 0) along [1 -1 0]", "series": ["Ideal strengths of rock-salt VC", "The ideal strength of rock-salt crystals in shear on (1 1 0) along [1 -1 0]"], "definition": "The crystal's (1 1 0) planes, whose normal is z, are sheared evenly towards [1 -1 0], which is x, with its atoms and the other five stresses relaxed. The ideal strength is the first peak of the true stress against the engineering strain, along a path that keeps the cell's periodicity and the symmetry that the load leaves. It is an upper bound for a crystal with no defects, and real ones usually fail far below it.", "method": "r²SCAN, PBEsol and RPBE each relaxed the crystal and followed its own path, in VASP 6.6.1 (a patched build), in a cell of 2 atoms with 8,000 k-points and Methfessel–Paxton smearing of 0.2 eV. All values are from plane waves to 600 eV and the PAW datasets V_sv_GW and C_GW_new. Stresses were corrected for the basis's Pulay stress. An optimiser of ours relaxed whatever the load's symmetry leaves free, until what was left should change the stress by about 1% or 0.02 GPa, though a point, even the peak, can be some 6% high where the crystal is about to give way. The highest point was then nudged, within that symmetry, and relaxed again more tightly. A fall of under 2% or 0.12 GPa isn't counted as a peak. The peak is the highest calculated point, so its strain can be off by half a step, and its stress can be about 2% low. The runs had no spin, and at the highest stress a start from parallel moments found no lower state. r²SCAN's path was tested near its highest stress, and further back if it was unstable there. The test took the phonons by finite displacements (Phonopy), at the 16 wavevectors of a supercell of 32 atoms with 216 k-points, and long waves in every direction from the elastic constants under that stress. It misses instabilities at other wavevectors, and any that has healed by that strain. Wavevectors are in the conventional cell's reciprocal vectors. A long wave's stiffness isn't given where a phonon at Γ is imaginary. There is no spin–orbit coupling, zero-point motion or temperature.", "known_errors": "On the cases calculated so far, the main method missed its check against published measurements, most of them taken from abstracts or at second hand: a crystal's lowest limit in shear differed from the stress at an indenter's first pop-in by 38% (1.9 GPa) at the median of 22 crystals, and was the higher in 12, and the order was right in 83% of the pairs whose measurements differ by over 30%. In a sample of cases, a finer k-mesh with less smearing moved most peaks by under 1%, but several metals' by up to 7%. Where a curve pauses, the mesh can also decide whether that pause counts as the first peak, and so change the value severalfold. Single points in a second code, our DFT code, on the same structures gave most peak stresses within 2%, and all over 1 GPa within 6%. A metal's first slope is less certain than its peak. ", "peak_stress_GPa": {"r2SCAN": 36.1, "PBEsol": 39.1, "RPBE": 32.3}, "agreement": "The methods span 6.8 GPa, or 19% of their mean size.", "strain_at_the_peak_percent": {"r2SCAN": 24.5, "PBEsol": 22.6, "RPBE": 22.5}, "how_the_path_ends": {"r2SCAN, PBEsol and RPBE": "The stress passes through a smooth peak."}, "earlier_instability": "In r²SCAN the path becomes unstable at about 7.0% strain and 17.2 GPa, which is 48% of its highest stress, by a soft phonon at q = (0.5, 0, -0.5). Beyond that the crystal would leave this path. It may fail there, or turn into a less symmetric form that carries more, which wasn't followed.", "peak_stress_over_modulus_under_this_load_r2SCAN": 0.141, "unstrained_crystal": {"space_group": "Fm-3m (225)", "conventional_cell_to_which_the_indices_refer": {"r2SCAN": {"a_ang": 4.145}, "PBEsol": {"a_ang": 4.118}, "RPBE": {"a_ang": 4.179}}, "modulus_under_this_load_from_the_elastic_constants_r2SCAN_GPa": 256, "the_same_from_a_parabola_through_the_path's_first_three_points_r2SCAN_GPa": 257, "structure_r2SCAN": {"cell_ang": [[-1.465, -2.072, 1.465], [1.465, -2.072, 1.465], [0.0, 0.0, 2.931]], "atoms_ang": ["V 0.000 0.000 0.000", "C 0.000 -2.072 2.931"]}}, "path_r2SCAN": {"columns": ["strain_percent", "stress_GPa", "energy_meV_per_atom", "volume_change_percent", "strain_along_z_percent", "the_V–C_bond_that_stretches_most_ang"], "rows": ["0.0 | 0.0 | 0.0 | 0.0 | 0.0 | 2.072", "1.4 | 3.58 | 1.4 | 0.0 | 0.0 | 2.087", "3.5 | 8.88 | 8.7 | 0.2 | 0.2 | 2.111", "7.0 | 17.3 | 34.1 | 0.7 | 0.6 | 2.155", "10.5 | 24.5 | 74.8 | 1.6 | 1.4 | 2.203", "14.0 | 30.2 | 127.7 | 2.8 | 2.5 | 2.256", "17.5 | 34.1 | 189.9 | 4.3 | 3.9 | 2.311", "21.0 | 35.9 | 257.3 | 6.1 | 5.6 | 2.37", "24.5 | 36.1 | 326.7 | 7.9 | 7.6 | 2.43", "28.0 | 34.6 | 395.2 | 9.8 | 9.8 | 2.491"]}, "tests_of_stability_r2SCAN": {"columns": ["strain_percent", "lowest_phonon", "stiffness_of_the_softest_long_wave_GPa"], "rows": ["7.0 | 0.26i THz at q = (0.5, 0, -0.5) | 179.3", "10.5 | 3.12i THz at q = (0.5, 0, -0.5) | 158.0", "14.0 | 4.40i THz at q = (0.5, 0, -0.5) | 122.2", "21.0 | 9.58i THz at q = (1, 0, 0) | –"]}, "path_PBEsol_strain_percent_and_stress_GPa": "0.0 0.0; 1.4 3.9; 3.5 9.69; 7.0 18.8; 10.5 26.8; 14.0 32.9; 17.5 37.1; 21.0 38.8; 22.6 39.1; 24.5 38.8; 28.0 36.8", "path_RPBE_strain_percent_and_stress_GPa": "0.0 0.0; 1.4 3.29; 3.5 8.16; 7.0 15.8; 10.5 22.4; 14.0 27.4; 17.5 30.7; 21.0 32.0; 22.5 32.3; 24.5 31.9; 28.0 30.4", "at_the_highest_stress_r2SCAN": {"space_group": "C2/m (12)", "stresses_xx_yy_zz_yz_xz_xy_GPa_tension_positive": [0.0, -0.04, -0.04, 0.0, 36.1, 0.0], "bonds_in_the_cell_with_their_lengths_unstrained_and_here_ang": ["2 V–C: 2.07 to 2.43", "2 V–C: 2.07 to 2.04", "2 V–C: 2.07 to 1.94"], "structure": {"cell_ang": [[-1.132, -2.042, 1.576], [1.85, -2.042, 1.576], [0.718, 0.0, 3.153]], "atoms_ang": ["V 0.000 0.000 0.000", "C 0.718 -2.042 3.153"]}}, "run_times": ["r²SCAN relaxation of the crystal, in VASP (2 atoms): 183 s on 16 vCPUs (AMD EPYC).", "r²SCAN relaxations along the path, in VASP, 2 runs (2 atoms): 786 to 1,327 s each on 16 vCPUs (AMD EPYC, Intel Xeon).", "r²SCAN single point at the peak, and a trial of moments, in VASP (2 atoms): 612 s on 16 vCPUs (AMD EPYC).", "r²SCAN phonons and stiffness of the unstrained crystal, in VASP (32 atoms): 2,044 s on 32 vCPUs (Intel Xeon).", "r²SCAN phonons and stiffness of the strained crystal, in VASP, 4 runs (32 atoms): 6,334 to 7,012 s each on 32 vCPUs (AMD EPYC).", "PBEsol relaxation of the crystal, in VASP (2 atoms): 30 s on 16 vCPUs (Intel Xeon).", "PBEsol relaxations along the path, in VASP (2 atoms): 900 s on 16 vCPUs (AMD EPYC).", "RPBE relaxation of the crystal, in VASP (2 atoms): 38 s on 16 vCPUs (AMD EPYC).", "RPBE relaxations along the path, in VASP (2 atoms): 933 s on 16 vCPUs (Intel Xeon)."]}